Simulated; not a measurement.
{"material": "P6/mmm YGa₂(10-11) on P2₁/c As₂S₃(010)", "family": "metals on semiconductors and insulators", "design": {"substrate": "As2S3", "film": "YGa2", "fit": 1}, "method": "One abrupt interface between two stoichiometric slabs in vacuum, at 0 K, with the film strained to the substrate. Indices are on the axes of each space group's standard setting. Each crystal was relaxed beforehand in r²SCAN+rVV10 in VASP. The learned potential PET-MAD ranked its faces and endings, and with D3 chose the arrangement, and but for magnetic metals and some other magnets set the film's thinning and inner displacements and each slab's far face, which DFT holds as they are. r²SCAN+rVV10 in our DFT code (PAW, 480 eV, dipole correction) relaxed up to 6 Å on each side of the interface, and the same atoms of each slab alone, for up to three pairs of endings. The values are those of the pair with the highest work of separation less the cost of its two cuts, which is the potential's less what the bare slabs gain in DFT. Band edges are those of the unstrained bulk crystals in HSE06, plus any spin–orbit shift from r²SCAN in VASP, lined up by the atoms' potentials in each slab's middle, and followed to the interface along any field there.", "check_against_measurements": {"summary": "The barriers were compared with published measurements on 249 pairs, whatever face was measured and with a pair's two barriers related by its measured gap, and were 0.45 eV off for electrons and 0.53 for holes (root mean square), with the largest misses on wide gaps. Their differences between two substrates under one metal beat predicting none, though for electrons only narrowly without the gaps of over 5 eV, but those between two metals on one substrate didn't: they were 0.44 eV off against 0.38, though 70% of those measured at 0.2 eV or more had the right sign. The works were compared with those of 62 pairs, mostly from liquid drops on ceramics or glass and then raised by 28% (the median by which the solid metals' calculated surface energies exceed their liquids' measured surface tensions), and were 0.76 J/m² too high on average, most of all on nitrides, SiC and diamond, and their differences were worse than predicting none (1.04 against 0.54 J/m²). The dipole is unchecked. Where two metals' barriers were calculated to differ by 0.65 eV or more, the measured difference was typically a third of that, so a ranking of metals is the calculation's, and may not hold in real contacts. The 25 electron barriers that were calculated at 0.6 eV or less, with 1.5 eV or more for holes, were 0.5 eV too low on average. About a fifth of the library was added after this comparison: most of its magnets, ordered alloys and semimetals, every crystal of over 24 atoms, and those with Pr, Nd or a noble gas. Eleven electron barriers with those metals, seven of them Cr's, were then 0.77 eV off, or 0.43 without Cr on BN, which was 2.2 eV too low. Three more were stopped unfinished.", "properties": {"electron barrier": {"bar": "missed, with an error in a change of substrate of 0.63 eV, against a bar of 0.40 and 1.31 for predicting no change", "least_change_taken_as_resolved": "0.65 eV"}, "hole barrier": {"bar": "missed, with an error in a change of substrate of 0.80 eV, against a bar of 0.40 and 1.71 for predicting no change", "least_change_taken_as_resolved": "0.8 eV"}}, "failed": {"a barrier's change between two metals on one substrate": "an error of 0.44 eV, against a bar of 0.40 and 0.38 for predicting no change", "work of separation": "an error in a change of 1.04 J/m², against a bar of 0.45 and 0.54 for predicting no change"}}, "known_limit": "Against measurements of liquid metals on crystals with a gap, this method's works of separation did worse than predicting no change. They are those of ideal, clean faces, and can be many times the measured ones, above all on diamond, SiC and nitrides.", "warnings": ["Nothing tests how far the two crystals would react in time, or whether this interface could be grown. Other faces, endings or oxygen contents can give very different values."], "caution": "Some of these results are doubtful; see the notes after them.", "substrate": {"formula": "As2S3", "space_group": "P2_1/c", "lattice_lengths_A": [4.258, 9.609, 12.206], "face": "(010)", "cells_in_the_ending": 1, "outer_planes_before_relaxing": "S₂, As₂S at 0.9 Å, As₂S at 2.0 Å, S₂ at 2.7 Å", "on_the_relaxed_bare_face": "each element's outermost atom lies at a depth of 0.0 Å for S and 0.7 Å for As", "hse06_gap_eV": 2.7, "r2scan_rvv10_gap_without_spin_orbit_coupling_eV": 2.06, "spin_orbit_coupling_included": true, "bare_ionisation_energy_eV": 6.29, "bare_electron_affinity_eV": 3.59}, "film": {"formula": "YGa2", "space_group": "P6/mmm", "lattice_lengths_A": [4.164, 4.164, 4.111], "face": "(10-11)", "cells_in_the_ending": 1, "outer_planes_before_relaxing": "Ga, Y at 0.5 Å, Ga at 0.9 Å, Ga at 2.7 Å", "on_the_relaxed_bare_face": "each element's outermost atom lies at a depth of 0.0 Å for Ga and 0.4 Å for Y", "note": "The lattice lengths are the unstrained crystal's, and the bare levels the strained film's.", "bare_work_function_eV": 4.11}, "fit": "2 cells of YGa₂(10-11) on 1 of As₂S₃(010), with [1-210] along [100], in 48.8 Å² and 70 atoms; the film is strained by +5.0% and +2.2% in the plane and −1.8% along its normal", "values": {"electron_barrier_eV": 1.14, "hole_barrier_eV": 1.56, "work_of_separation_J_per_m2": 0.94, "shortest_distance_across_A": 2.36, "interface_dipole_eV": -0.62}, "standard_errors": {}, "definitions": {"electron_barrier_eV": "The substrate's conduction edge less the Fermi level.", "hole_barrier_eV": "The Fermi level less the substrate's valence edge.", "work_of_separation_J_per_m2": "The energy to part the interface into two relaxed slabs, with the film still strained.", "shortest_distance_across_A": "The shortest distance between an atom of the substrate and one of the film.", "interface_dipole_eV": "How far joining raises the film's levels against the substrate's, from where a common vacuum level puts them."}, "search": ["the learned potential PET-MAD, with D3's dispersion, relaxed 32 placings, and has a work of separation of 1.05 J/m² for this one", "As₂S₃ ends, before relaxing and in one cell of its face, in S₂, As₂S at 0.9 Å, As₂S at 2.0 Å, S₂ at 2.7 Å", "YGa₂ ends, before relaxing and in one cell of its face, in Ga, Y at 0.5 Å, Ga at 0.9 Å, Ga at 2.7 Å"], "other_endings": [], "bonding": "shortest distance across 2.36 Å (Ga–S, the film's atom first); contacts within 1.17 times their covalent radii and 0.7 Å of both atoms' shortest: Ga–S 4.1 per nm² at 2.36–2.44 Å, Y–S 8.2 per nm² at 2.66–2.90 Å", "structure": {"cell_A": [[4.258, 0.0, 0.0], [-0.088, 11.472, 0.0], [0.0, 0.0, 44.8]], "symbols": "S S As As S S As As S S S S As As S S As As S S S S As As S S As As S S S S As As S S As As S S Ga Y Ga Ga Y Ga Ga Y Ga Ga Y Ga Ga Y Ga Ga Y Ga Ga Y Ga Ga Y Ga Ga Y Ga Ga Y Ga", "substrate_atoms": 40, "positions_from_the_learned_potential_A": [[0.11, 9.72, 7.02], [0.16, 4.65, 7.12], [1.6, 11.31, 7.7], [1.66, 3.08, 7.8], [2.47, 7.18, 8.02], [0.38, 1.44, 8.74], [3.75, 8.82, 9.0], [3.77, 5.61, 9.06], [2.23, 10.38, 9.65], [2.28, 4.01, 9.77], [2.02, 7.48, 11.83], [2.08, 1.14, 12.01], [0.55, 5.89, 12.56], [0.57, 2.69, 12.68], [3.93, 10.07, 12.83], [1.84, 4.33, 13.66], [2.65, 8.43, 13.8], [2.72, 0.15, 13.93], [4.16, 6.88, 14.48], [4.2, 1.75, 14.66], [-0.03, 9.72, 16.63], [0.0, 4.6, 16.81], [1.45, 11.32, 17.36], [1.51, 3.04, 17.49], [2.33, 7.14, 17.63], [0.24, 1.4, 18.47], [3.6, 8.78, 18.61], [3.62, 5.58, 18.73], [2.09, 10.33, 19.28], [2.14, 3.99, 19.46], [1.64, 6.85, 21.64], [1.35, 1.28, 21.69], [0.08, 5.44, 22.48], [4.17, 2.82, 22.5], [2.75, 9.74, 22.88], [1.25, 4.05, 23.94], [1.42, 8.01, 23.57], [1.3, 11.43, 23.59], [2.63, 6.61, 25.28], [3.0, 1.14, 24.78], [2.76, 8.69, 37.78], [0.64, 6.62, 37.4], [0.62, 9.89, 37.18], [2.78, 5.75, 35.23], [2.75, 9.17, 34.76], [0.65, 6.69, 34.39], [0.63, 8.29, 32.58], [2.78, 5.84, 32.14], [2.76, 9.12, 31.69], [2.75, 10.9, 30.06], [0.64, 8.14, 29.56], [2.78, 5.95, 28.98], [2.77, 7.91, 27.27], [0.65, 5.08, 26.48], [0.64, 9.19, 26.73], [0.67, 2.95, 37.78], [2.82, 0.88, 37.4], [2.79, 4.15, 37.18], [0.69, 0.01, 35.23], [0.67, 3.43, 34.76], [2.82, 0.95, 34.39], [2.8, 2.55, 32.58], [0.69, 0.1, 32.14], [0.67, 3.38, 31.69], [0.65, 4.89, 29.71], [2.79, 2.46, 29.59], [0.62, 11.47, 28.94], [0.65, 2.15, 27.57], [2.77, 11.06, 26.91], [2.78, 2.91, 26.45]], "relaxed_positions_A": [[0.11, 9.72, 7.02], [0.16, 4.65, 7.12], [1.6, 11.31, 7.7], [1.66, 3.08, 7.8], [2.47, 7.18, 8.02], [0.38, 1.44, 8.74], [3.75, 8.82, 9.0], [3.77, 5.61, 9.06], [2.23, 10.38, 9.65], [2.28, 4.01, 9.77], [2.02, 7.48, 11.83], [2.08, 1.14, 12.01], [0.55, 5.89, 12.56], [0.57, 2.69, 12.68], [3.93, 10.07, 12.83], [1.84, 4.33, 13.66], [2.65, 8.43, 13.8], [2.72, 0.15, 13.93], [4.16, 6.88, 14.48], [4.2, 1.75, 14.66], [-0.03, 9.72, 16.63], [0.0, 4.6, 16.81], [1.45, 11.32, 17.36], [1.51, 3.04, 17.49], [2.33, 7.14, 17.63], [0.24, 1.4, 18.47], [3.6, 8.78, 18.61], [3.62, 5.58, 18.73], [2.09, 10.33, 19.28], [2.14, 3.99, 19.46], [1.63, 6.83, 21.61], [1.29, 1.28, 21.7], [0.04, 5.45, 22.46], [4.11, 2.8, 22.47], [2.84, 9.75, 22.81], [1.16, 4.04, 23.94], [1.51, 8.06, 23.53], [1.44, 11.41, 23.66], [2.71, 6.56, 25.29], [3.16, 1.17, 24.74], [2.76, 8.7, 37.8], [0.64, 6.62, 37.42], [0.62, 9.9, 37.2], [2.78, 5.76, 35.25], [2.75, 9.18, 34.78], [0.65, 6.7, 34.41], [0.63, 8.3, 32.6], [2.78, 5.85, 32.15], [2.76, 9.13, 31.71], [2.75, 10.91, 30.06], [0.64, 8.2, 29.55], [2.77, 6.01, 29.02], [2.77, 7.88, 27.23], [0.66, 5.12, 26.51], [0.65, 9.19, 26.69], [0.67, 2.96, 37.8], [2.82, 0.89, 37.42], [2.79, 4.16, 37.2], [0.69, 0.02, 35.25], [0.67, 3.44, 34.78], [2.82, 0.96, 34.41], [2.8, 2.56, 32.6], [0.69, 0.11, 32.15], [0.67, 3.39, 31.71], [0.65, 4.95, 29.75], [2.8, 2.52, 29.56], [0.62, 11.44, 28.93], [0.66, 2.1, 27.55], [2.76, 11.1, 26.88], [2.78, 2.89, 26.43]], "largest_force_eV_per_A": 0.043}, "notes_on_the_results": {"warnings": ["The joined cell has rearranged, moving an atom of S in As₂S₃ by 1.9 Å, and another search could end elsewhere.", "The crystals have begun to react or mix, and the values include that. These atoms have lost at least half of their shortest bonds to their own crystal, and are bonded to the other: 1 S of As₂S₃ (from As to Ga)."]}, "run_times": ["structure search with the learned potential PET-MAD and D3 (70 atoms): 256 s on 16 vCPUs (AMD EPYC).", "r²SCAN+rVV10 potentials and edges of a bulk crystal in our DFT code (20 atoms): 8 s on 16 vCPUs (AMD EPYC).", "HSE06 band edges of a bulk crystal in our DFT code (20 atoms): 20 s on 16 vCPUs (AMD EPYC).", "r²SCAN+rVV10 relaxation of a slab in our DFT code, 3 runs (30 to 70 atoms): 35 to 133 s each on 16 vCPUs (Intel Xeon).", "r²SCAN+rVV10 single point of a slab in our DFT code, 3 runs (30 to 70 atoms): 26 to 154 s each on 16 vCPUs (Intel Xeon)."]}